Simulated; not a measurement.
{"material": "Fm-3m RbI(100) on R-3c Ga₂O₃(01-12)", "family": "junctions of semiconductors and insulators", "design": {"substrate": "Ga2O3 R-3c", "film": "RbI", "fit": 1}, "method": "One abrupt interface between two stoichiometric slabs in vacuum, at 0 K, with the film strained to the substrate. Indices are on the axes of each space group's standard setting. Each crystal was relaxed beforehand in r²SCAN+rVV10 in VASP. The learned potential PET-MAD ranked its faces and endings, and with D3 chose the arrangement, and but for magnetic metals and some other magnets set the film's thinning and inner displacements and each slab's far face, which DFT holds as they are. r²SCAN+rVV10 in our DFT code (PAW, 480 eV, dipole correction) relaxed up to 6 Å on each side of the interface, and the same atoms of each slab alone, for up to three pairs of endings. The values are those of the pair with the highest work of separation less the cost of its two cuts, which is the potential's less what the bare slabs gain in DFT. Band edges are those of the unstrained bulk crystals in HSE06, plus any spin–orbit shift from r²SCAN in VASP, lined up by the atoms' potentials in each slab's middle, and followed to the interface along any field there.", "check_against_measurements": {"summary": "The valence offsets were compared with published measurements on 103 pairs, whatever face was measured, and the conduction offsets on 40, many of them derived from measured gaps. They were 0.91 and 0.93 eV off (root mean square). Half of the valence offsets were within 0.38 eV, but 19 missed by over 1 eV, and the worst by 3.9 eV. Sorted afterwards, those with a face that is said to be made neutral by a partly filled plane, or with a warning of a field, did no better than predicting no change, and those with a gap of over 6 eV were about 1.2 eV off. The work and the dipole are unchecked. About a fifth of the library was added after this comparison: most of its magnets, ordered alloys and semimetals, every crystal of over 24 atoms, and those with Pr, Nd or a noble gas.", "properties": {"valence offset": {"bar": "missed, with a mean error in a change of 0.92 eV, against a bar of 0.35 and 1.76 for predicting no change", "least_change_taken_as_resolved": "0.95 eV"}, "conduction offset": {"bar": "missed, with a mean error in a change of 0.70 eV, against a bar of 0.35 and 1.42 for predicting no change", "least_change_taken_as_resolved": "0.95 eV"}}}, "known_limit": "Our DFT code often warns that a k-mesh, which is shifted off Γ, lacks the crystal's symmetry. For 107 bulk crystals with that warning, the HSE06 gaps were within 0.1 eV of VASP's. Its effect on the slabs is untested.", "warnings": ["Nothing tests how far the two crystals would react in time, or whether this interface could be grown. Other faces, endings or oxygen contents can give very different values."], "substrate": {"formula": "Ga2O3", "space_group": "R-3c", "lattice_lengths_A": [4.985, 4.985, 13.421], "face": "(01-12)", "cells_in_the_ending": 1, "outer_planes_before_relaxing": "O₂, Ga₂ at 0.3 Å, O₂ at 1.1 Å, Ga₂ at 1.9 Å", "on_the_relaxed_bare_face": "each element's outermost atom lies at a depth of 0.0 Å for O and 0.4 Å for Ga", "hse06_gap_eV": 4.63, "r2scan_rvv10_gap_without_spin_orbit_coupling_eV": 3.53, "spin_orbit_coupling_included": true, "bare_ionisation_energy_eV": 8.14, "bare_electron_affinity_eV": 3.5}, "film": {"formula": "RbI", "space_group": "Fm-3m", "lattice_lengths_A": [7.315, 7.315, 7.315], "face": "(100)", "cells_in_the_ending": 1, "outer_planes_before_relaxing": "RbI, RbI at 3.7 Å", "on_the_relaxed_bare_face": "each element's outermost atom lies at a depth of 0.0 Å for I and 0.0 Å for Rb", "note": "The lattice lengths are the unstrained crystal's, and the bare levels the strained film's.", "hse06_gap_eV": 4.61, "r2scan_rvv10_gap_without_spin_orbit_coupling_eV": 4.42, "spin_orbit_coupling_included": true, "bare_ionisation_energy_eV": 5.88, "bare_electron_affinity_eV": 1.27}, "fit": "1 cell of RbI(100) on 1 of Ga₂O₃(01-12), with [01-1] along [2-1-10], in 26.5 Å² and 60 atoms; the film is strained by +2.8% and −3.6% in the plane and +0.3% along its normal", "values": {"valence_offset_eV": 1.05, "conduction_offset_eV": 1.02, "work_of_separation_J_per_m2": 0.57, "shortest_distance_across_A": 2.84, "interface_dipole_eV": -1.21, "alignment": "staggered (type II), with the lower conduction edge in Ga₂O₃ and the higher valence edge in RbI"}, "standard_errors": {}, "definitions": {"valence_offset_eV": "The film's valence edge less the substrate's.", "conduction_offset_eV": "The film's conduction edge less the substrate's.", "work_of_separation_J_per_m2": "The energy to part the interface into two relaxed slabs, with the film still strained.", "shortest_distance_across_A": "The shortest distance between an atom of the substrate and one of the film.", "interface_dipole_eV": "How far joining raises the film's levels against the substrate's, from where a common vacuum level puts them."}, "search": ["the learned potential PET-MAD, with D3's dispersion, relaxed 32 placings, and has a work of separation of 0.56 J/m² for this one", "Ga₂O₃ ends, before relaxing and in one cell of its face, in O₂, Ga₂ at 0.3 Å, O₂ at 1.1 Å, Ga₂ at 1.9 Å", "RbI ends, before relaxing and in one cell of its face, in RbI, RbI at 3.7 Å"], "other_endings": [], "bonding": "shortest distance across 2.84 Å (Rb–O, the film's atom first); contacts within 1.17 times their covalent radii and 0.7 Å of both atoms' shortest: Rb–O 7.5 per nm² at 2.84–3.06 Å, I–Ga 3.8 per nm² at 2.99 Å, Rb–Ga 3.8 per nm² at 3.28 Å", "structure": {"cell_A": [[4.985, 0.0, 0.0], [0.0, 5.32, 0.0], [0.0, 0.0, 48.0]], "symbols": "O O Ga Ga O O Ga Ga O O O O Ga Ga O O Ga Ga O O O O Ga Ga O O Ga Ga O O O O Ga Ga O O Ga Ga O O O O Ga Ga O O Ga Ga O O Rb I Rb I Rb I Rb I Rb I", "substrate_atoms": 50, "positions_from_the_learned_potential_A": [[0.73, 3.52, 7.06], [1.76, 0.87, 7.06], [2.32, 2.64, 7.49], [0.18, 5.3, 7.49], [4.03, 1.43, 8.05], [3.45, 4.09, 8.05], [4.94, 2.93, 8.86], [2.54, 0.27, 8.86], [1.71, 2.19, 9.29], [0.78, 4.85, 9.29], [3.26, 0.43, 10.65], [4.22, 3.09, 10.65], [0.0, 4.99, 11.02], [2.49, 2.33, 11.02], [1.51, 3.79, 11.78], [0.98, 1.13, 11.78], [2.49, 5.26, 12.54], [4.99, 2.6, 12.54], [4.23, 4.5, 12.88], [3.25, 1.84, 12.88], [0.76, 2.76, 14.31], [1.74, 0.1, 14.31], [2.49, 2.0, 14.64], [4.99, 4.66, 14.64], [4.01, 0.81, 15.41], [3.47, 3.47, 15.41], [4.99, 2.28, 16.17], [2.49, 4.94, 16.17], [1.74, 1.52, 16.51], [0.76, 4.18, 16.51], [3.25, 5.1, 17.94], [4.23, 2.44, 17.94], [4.99, 4.33, 18.27], [2.49, 1.67, 18.27], [1.51, 3.14, 19.02], [0.98, 0.48, 19.03], [2.49, 4.6, 19.79], [4.98, 1.95, 19.76], [4.23, 3.85, 20.17], [3.26, 1.18, 20.16], [0.78, 2.08, 21.48], [1.73, 4.74, 21.54], [2.51, 1.32, 21.93], [4.97, 4.01, 21.94], [3.99, 0.15, 22.75], [3.47, 2.79, 22.75], [0.11, 1.64, 23.23], [2.38, 4.3, 23.43], [1.69, 0.77, 23.75], [0.76, 3.39, 23.74], [0.99, 1.71, 40.92], [3.48, 4.37, 40.94], [3.49, 4.38, 37.27], [0.98, 1.71, 37.26], [0.99, 1.71, 33.6], [3.48, 4.37, 33.6], [3.48, 4.39, 29.9], [0.98, 1.74, 29.97], [1.17, 1.82, 26.34], [3.52, 4.43, 26.23]], "relaxed_positions_A": [[0.73, 3.52, 7.06], [1.76, 0.87, 7.06], [2.32, 2.64, 7.49], [0.18, 5.3, 7.49], [4.03, 1.43, 8.05], [3.45, 4.09, 8.05], [4.94, 2.93, 8.86], [2.54, 0.27, 8.86], [1.71, 2.19, 9.29], [0.78, 4.85, 9.29], [3.26, 0.43, 10.65], [4.22, 3.09, 10.65], [0.0, 4.99, 11.02], [2.49, 2.33, 11.02], [1.51, 3.79, 11.78], [0.98, 1.13, 11.78], [2.49, 5.26, 12.54], [4.99, 2.6, 12.54], [4.23, 4.5, 12.88], [3.25, 1.84, 12.88], [0.76, 2.76, 14.31], [1.74, 0.1, 14.31], [2.49, 2.0, 14.64], [4.99, 4.66, 14.64], [4.01, 0.81, 15.41], [3.47, 3.47, 15.41], [4.99, 2.28, 16.17], [2.49, 4.94, 16.17], [1.74, 1.52, 16.51], [0.76, 4.18, 16.51], [3.25, 5.1, 17.94], [4.23, 2.44, 17.94], [4.99, 4.33, 18.27], [2.49, 1.67, 18.27], [1.52, 3.15, 19.01], [0.98, 0.48, 19.02], [2.49, 4.6, 19.79], [4.98, 1.95, 19.76], [4.23, 3.85, 20.16], [3.26, 1.19, 20.15], [0.78, 2.08, 21.47], [1.74, 4.74, 21.54], [2.51, 1.32, 21.93], [4.98, 4.01, 21.94], [3.99, 0.15, 22.74], [3.47, 2.8, 22.75], [0.11, 1.65, 23.23], [2.39, 4.31, 23.44], [1.69, 0.78, 23.73], [0.77, 3.4, 23.72], [0.99, 1.73, 40.89], [3.48, 4.39, 40.91], [3.49, 4.39, 37.24], [0.98, 1.73, 37.24], [0.98, 1.72, 33.57], [3.48, 4.38, 33.57], [3.47, 4.4, 29.9], [0.98, 1.74, 29.95], [1.18, 1.83, 26.32], [3.54, 4.44, 26.2]], "largest_force_eV_per_A": 0.048}, "run_times": ["structure search with the learned potential PET-MAD and D3 (60 atoms): 192 s on 16 vCPUs (AMD EPYC).", "r²SCAN+rVV10 potentials and edges of a bulk crystal in our DFT code, 2 runs (2 to 10 atoms): 3 to 5 s each on 16 vCPUs (AMD EPYC).", "HSE06 band edges of a bulk crystal in our DFT code, 2 runs (2 to 10 atoms): 5 to 7 s each on 16 vCPUs (AMD EPYC).", "r²SCAN+rVV10 relaxation of a slab in our DFT code, 3 runs (10 to 60 atoms): 20 to 81 s each on 16 vCPUs (AMD EPYC).", "r²SCAN+rVV10 single point of a slab in our DFT code, 3 runs (10 to 60 atoms): 5 to 28 s each on 16 vCPUs (AMD EPYC)."]}